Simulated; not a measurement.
{"material": "amorphous As₃₄Se₆₆", "family": "chalcogenide glasses", "design": {"Ge": 0, "As": 34, "Sb": 0, "Si": 0, "Ga": 0, "chalcogens": {"Se": 100}}, "nominal_atomic_percent": {"As": 34, "Se": 66.0}, "method": "One small cell of this glass, which a learned potential quenched from the melt. r²SCAN-D3 in the DFT code relaxed the atoms without spin, in a cell whose volume the potential had set, and HSE06 was run on the result. A gap lies between a cell's highest filled and lowest empty levels at Γ. The gap without tail states leaves about four orbitals per hundred atoms out of each band. The formation energy is from the elements' crystals, with no correction. The quench is many orders of magnitude faster than any real melt's, and the glass has no hydrogen or pores, so a deposited film may be denser or lighter. This composition may crystallise or unmix when it is really melted. In tests r²SCAN-D3 lowered the potential's resting cells by 20 to 75 meV/atom, so the potential's structures are approximate.", "check_against_measurements": "None of these values has been checked against measurements.", "atoms_in_the_cell": {"As": 28, "Se": 54}, "shows_crystalline_order": false, "formation_energy_ev_per_atom": -0.014, "r2scan_gap_ev": 1.358, "r2scan_gap_without_tail_states_ev": 1.725, "hse06_gap_ev": 1.881, "hse06_gap_without_tail_states_ev": 2.276, "relaxation": {"converged": true, "steps": 31, "energy_change_ev": -3.374, "largest_force_left_ev_per_angstrom": 0.047}, "structure_from_the_learned_potential": {"cubic_cell_side_angstrom": 13.555, "positions_angstrom": {"As": [[2.827, 9.798, 1.995], [0.991, 9.975, 10.849], [11.657, 7.953, 11.104], [7.936, 2.663, 1.424], [2.271, 0.437, 1.36], [9.825, 3.359, 6.018], [12.799, 5.752, 10.524], [12.028, 8.059, 5.688], [5.591, 7.032, 8.626], [3.104, 3.341, 7.674], [6.498, 10.523, 3.353], [9.732, 11.425, 2.529], [9.8, 10.141, 6.953], [1.101, 11.008, 4.567], [6.355, 9.212, 11.394], [1.79, 6.442, 1.739], [7.399, 12.959, 8.909], [6.846, 12.69, 11.365], [5.014, 6.964, 3.199], [13.357, 1.85, 6.22], [12.366, 12.356, 7.723], [12.656, 4.336, 3.586], [5.362, 11.465, 6.675], [3.814, 3.362, 1.11], [6.719, 2.902, 7.001], [12.489, 13.374, 2.292], [2.996, 4.332, 10.888], [10.105, 4.828, 12.098]], "Se": [[11.579, 10.405, 5.268], [10.901, 10.921, 8.956], [2.532, 5.417, 8.766], [8.61, 0.666, 11.996], [3.674, 10.865, 13.456], [10.352, 2.607, 1.207], [6.551, 5.137, 3.645], [6.754, 7.711, 6.573], [7.338, 2.53, 12.63], [9.682, 9.049, 2.054], [7.005, 10.669, 8.284], [7.496, 7.614, 9.975], [3.306, 11.487, 3.632], [1.823, 11.737, 12.362], [3.567, 1.485, 13.164], [12.785, 0.282, 9.608], [1.675, 4.351, 0.541], [1.786, 8.882, 5.53], [8.197, 10.737, 11.696], [7.541, 11.865, 1.639], [7.926, 2.277, 4.985], [4.583, 6.808, 13.331], [4.028, 8.949, 8.792], [13.117, 6.555, 2.731], [13.347, 8.796, 12.589], [0.399, 4.125, 5.665], [11.12, 12.169, 0.706], [0.072, 1.328, 0.801], [7.641, 5.064, 1.543], [8.307, 4.69, 7.337], [5.221, 13.495, 8.032], [10.726, 1.292, 3.142], [4.84, 8.161, 5.346], [3.027, 5.696, 3.667], [10.515, 13.389, 6.465], [5.125, 5.259, 11.631], [7.015, 12.162, 5.047], [6.558, 8.073, 13.547], [0.489, 10.181, 2.217], [10.198, 7.776, 7.232], [8.208, 8.744, 3.85], [1.949, 0.762, 5.681], [10.665, 4.994, 9.735], [4.841, 4.166, 6.129], [10.561, 5.215, 4.331], [3.043, 2.065, 2.984], [9.914, 1.495, 7.946], [1.848, 12.344, 6.89], [2.778, 8.326, 10.682], [12.469, 4.555, 12.578], [10.104, 7.174, 12.755], [0.163, 2.194, 8.612], [0.253, 8.526, 7.258], [4.148, 2.562, 9.707]]}}, "structure_relaxed_by_dft": {"cubic_cell_side_angstrom": 13.555, "positions_angstrom": {"As": [[3.132, 9.84, 2.147], [1.185, 9.742, 10.914], [12.621, 7.241, 10.711], [7.849, 2.364, 1.997], [2.376, 0.388, 1.101], [9.986, 3.761, 6.287], [12.867, 4.783, 11.284], [12.033, 8.129, 6.058], [5.506, 7.181, 8.253], [3.191, 3.226, 7.427], [6.325, 11.143, 2.835], [9.872, 11.429, 2.365], [9.799, 9.798, 7.912], [0.959, 10.797, 4.311], [6.434, 9.352, 11.103], [1.855, 6.377, 1.933], [6.831, 0.005, 9.163], [6.895, 12.774, 11.548], [5.138, 6.799, 2.992], [12.962, 2.121, 6.532], [12.148, 12.393, 7.878], [12.59, 4.323, 3.755], [5.222, 11.536, 6.405], [3.798, 3.406, 0.861], [6.899, 2.971, 7.204], [12.688, 13.181, 2.375], [3.117, 4.469, 10.549], [9.709, 5.353, 11.854]], "Se": [[10.789, 10.207, 5.738], [11.514, 10.725, 9.442], [2.514, 5.363, 8.361], [8.612, 0.824, 12.115], [3.911, 10.519, 13.497], [10.257, 2.289, 1.73], [7.002, 5.532, 3.811], [6.671, 8.256, 6.424], [7.304, 2.463, 13.164], [9.43, 9.247, 1.546], [6.789, 11.381, 8.258], [7.487, 7.788, 9.583], [3.077, 11.772, 3.642], [2.172, 11.493, 12.321], [3.216, 1.693, 12.795], [12.549, 0.344, 9.714], [1.635, 4.474, 0.476], [1.766, 8.846, 5.496], [8.323, 10.83, 11.354], [7.79, 12.433, 1.506], [8.276, 2.321, 5.33], [4.969, 6.642, 13.081], [4.009, 9.015, 8.611], [13.274, 6.515, 3.024], [0.323, 8.21, 12.543], [0.215, 4.31, 5.914], [11.336, 12.185, 0.65], [0.101, 1.284, 0.969], [7.703, 4.774, 1.685], [8.287, 4.955, 7.512], [3.982, 13.364, 7.435], [10.968, 0.944, 3.529], [5.047, 8.505, 4.752], [3.275, 5.379, 3.627], [9.965, 13.202, 7.034], [5.346, 5.056, 11.33], [6.736, 12.495, 4.798], [6.85, 8.018, 13.113], [0.754, 9.882, 2.026], [10.578, 7.492, 7.857], [7.71, 9.091, 3.14], [1.095, 0.808, 5.264], [10.879, 4.297, 10.01], [5.025, 3.79, 5.939], [10.466, 5.279, 4.464], [3.415, 1.885, 2.691], [9.177, 0.761, 8.927], [1.796, 12.751, 6.793], [2.903, 8.148, 10.553], [11.559, 4.716, 13.284], [10.44, 7.654, 11.578], [0.335, 2.063, 8.741], [0.34, 8.985, 7.338], [4.295, 2.63, 9.525]]}}, "run_times": ["a learned potential's quench at 0.5 K/ps in LAMMPS, 4 melts to a run, 4 runs (400 atoms): 4,982 to 5,496 s each on 4 vCPUs (AMD EPYC).", "a learned potential's quench of 6 small cells in LAMMPS (82 atoms): 190 s on 4 vCPUs (AMD EPYC).", "r²SCAN-D3 relaxation, 6 runs (78 to 82 atoms): 288 to 645 s each on 16 vCPUs (Intel Xeon).", "r²SCAN-D3 single point, 6 runs (78 to 82 atoms): 13 to 24 s each on 16 vCPUs (Intel Xeon).", "HSE06 single point, 6 runs (78 to 82 atoms): 35 to 101 s each on 16 vCPUs (Intel Xeon)."]}